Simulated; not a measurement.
{"material": "Fm-3m Li₂S(110) on I4/m CsAgO(110)", "family": "junctions of semiconductors and insulators", "design": {"substrate": "CsAgO", "film": "Li2S", "fit": 1}, "method": "One abrupt interface between two stoichiometric slabs in vacuum, at 0 K, with the film strained to the substrate. Indices are on the axes of each space group's standard setting. Each crystal was relaxed beforehand in r²SCAN+rVV10 in VASP. The learned potential PET-MAD ranked its faces and endings, and with D3 chose the arrangement, and but for magnetic metals and some other magnets set the film's thinning and inner displacements and each slab's far face, which DFT holds as they are. r²SCAN+rVV10 in our DFT code (PAW, 480 eV, dipole correction) relaxed up to 6 Å on each side of the interface, and the same atoms of each slab alone, for up to three pairs of endings. The values are those of the pair with the highest work of separation less the cost of its two cuts, which is the potential's less what the bare slabs gain in DFT. Band edges are those of the unstrained bulk crystals in HSE06, plus any spin–orbit shift from r²SCAN in VASP, lined up by the atoms' potentials in each slab's middle, and followed to the interface along any field there.", "check_against_measurements": {"summary": "The valence offsets were compared with published measurements on 103 pairs, whatever face was measured, and the conduction offsets on 40, many of them derived from measured gaps. They were 0.91 and 0.93 eV off (root mean square). Half of the valence offsets were within 0.38 eV, but 19 missed by over 1 eV, and the worst by 3.9 eV. Sorted afterwards, those with a face that is said to be made neutral by a partly filled plane, or with a warning of a field, did no better than predicting no change, and those with a gap of over 6 eV were about 1.2 eV off. The work and the dipole are unchecked. About a fifth of the library was added after this comparison: most of its magnets, ordered alloys and semimetals, every crystal of over 24 atoms, and those with Pr, Nd or a noble gas.", "properties": {"valence offset": {"bar": "missed, with a mean error in a change of 0.92 eV, against a bar of 0.35 and 1.76 for predicting no change", "least_change_taken_as_resolved": "0.95 eV"}, "conduction offset": {"bar": "missed, with a mean error in a change of 0.70 eV, against a bar of 0.35 and 1.42 for predicting no change", "least_change_taken_as_resolved": "0.95 eV"}}}, "known_limit": "Our DFT code often warns that a k-mesh, which is shifted off Γ, lacks the crystal's symmetry. For 107 bulk crystals with that warning, the HSE06 gaps were within 0.1 eV of VASP's. Its effect on the slabs is untested.", "warnings": ["Nothing tests how far the two crystals would react in time, or whether this interface could be grown. Other faces, endings or oxygen contents can give very different values."], "substrate": {"formula": "CsAgO", "space_group": "I4/m", "lattice_lengths_A": [10.12, 10.12, 6.149], "face": "(110)", "cells_in_the_ending": 1, "outer_planes_before_relaxing": "Cs₂AgO₂, Ag₂ at 2.2 Å", "on_the_relaxed_bare_face": "each element's outermost atom lies at a depth of 0.0 Å for Cs, 0.3 Å for Ag and 0.3 Å for O", "hse06_gap_eV": 2.73, "r2scan_rvv10_gap_without_spin_orbit_coupling_eV": 1.8, "spin_orbit_coupling_included": true, "bare_ionisation_energy_eV": 3.79, "bare_electron_affinity_eV": 1.06}, "film": {"formula": "Li2S", "space_group": "Fm-3m", "lattice_lengths_A": [5.66, 5.66, 5.66], "face": "(110)", "cells_in_the_ending": 1, "outer_planes_before_relaxing": "Li₂S, Li₂S at 2.0 Å", "on_the_relaxed_bare_face": "each element's outermost atom lies at a depth of 0.0 Å for S and 0.1 Å for Li", "note": "The lattice lengths are the unstrained crystal's, and the bare levels the strained film's.", "hse06_gap_eV": 4.32, "r2scan_rvv10_gap_without_spin_orbit_coupling_eV": 3.8, "spin_orbit_coupling_included": false, "bare_ionisation_energy_eV": 6.03, "bare_electron_affinity_eV": 1.71}, "fit": "6 cells of Li₂S(110) on 3 of CsAgO(110), with [1-10] along [1-1-1], in 132.0 Å² and 270 atoms; the film is strained by +0.5% and −3.4% in the plane and +0.7% along its normal", "values": {"valence_offset_eV": 0.9, "conduction_offset_eV": 2.49, "work_of_separation_J_per_m2": 0.46, "shortest_distance_across_A": 1.92, "interface_dipole_eV": 3.14, "alignment": "staggered (type II), with the lower conduction edge in CsAgO and the higher valence edge in Li₂S"}, "standard_errors": {}, "definitions": {"valence_offset_eV": "The film's valence edge less the substrate's.", "conduction_offset_eV": "The film's conduction edge less the substrate's.", "work_of_separation_J_per_m2": "The energy to part the interface into two relaxed slabs, with the film still strained.", "shortest_distance_across_A": "The shortest distance between an atom of the substrate and one of the film.", "interface_dipole_eV": "How far joining raises the film's levels against the substrate's, from where a common vacuum level puts them."}, "search": ["the learned potential PET-MAD, with D3's dispersion, relaxed 32 placings, and has a work of separation of 0.56 J/m² for this one", "CsAgO ends, before relaxing and in one cell of its face, in Cs₂AgO₂, Ag₂ at 2.2 Å", "Li₂S ends, before relaxing and in one cell of its face, in Li₂S, Li₂S at 2.0 Å"], "other_endings": [], "bonding": "shortest distance across 1.92 Å (Li–O, the film's atom first); contacts within 1.17 times their covalent radii and 0.7 Å of both atoms' shortest: Li–O 3.8 per nm² at 1.92–1.99 Å, S–Cs 6.1 per nm² at 3.14–3.58 Å, Li–Ag 0.8 per nm² at 3.15 Å, Li–Cs 4.5 per nm² at 3.27–3.83 Å", "structure": {"cell_A": [[-3.075, 7.156, 0.0], [-15.373, -7.156, 0.0], [0.0, 0.0, 50.4]], "symbols": "Cs Cs O Ag O Ag Ag O Ag O Cs Cs Cs Cs O Ag O Ag Ag O Ag O Cs Cs Cs Cs O Ag O Ag Ag O Ag O Cs Cs Cs Cs O Ag O Ag Ag O Ag O Cs Cs Cs Cs O Ag O Ag Ag O Ag O Cs Cs Cs Cs O Ag O Ag Ag O Ag O Cs Cs Cs Cs O Ag O Ag Ag O Ag O Cs Cs Cs Cs O Ag O Ag Ag O Ag O Cs Cs Cs Cs O Ag O Ag Ag O Ag O Cs Cs Li Li S Li Li S Li Li S Li Li S Li Li S Li Li S Li Li S Li Li S Li Li S Li Li S Li Li S Li Li S Li Li S Li Li S Li Li S Li Li S Li Li S Li Li S Li Li S Li Li S Li Li S Li Li S Li Li S Li Li S Li Li S Li Li S Li Li S Li Li S Li Li S Li Li S Li Li S Li Li S Li Li S Li Li S Li Li S Li Li S Li Li S Li Li S Li Li S Li Li S Li Li S Li Li S Li Li S Li Li S Li Li S Li Li S Li Li S Li Li S Li Li S Li Li S Li Li S Li Li S Li Li S Li Li S", "substrate_atoms": 108, "positions_from_the_learned_potential_A": [[-6.15, 2.29, 6.51], [-6.14, -2.27, 6.52], [-9.23, 2.06, 6.88], [-3.07, 0.01, 6.86], [-6.14, 5.11, 6.89], [-9.22, 2.07, 8.93], [-6.15, 5.1, 8.94], [-9.22, 2.05, 10.97], [-9.22, 0.01, 10.98], [-6.15, 5.12, 10.99], [-6.15, 2.17, 11.09], [-6.15, -2.16, 11.1], [-9.22, 2.16, 13.92], [-6.15, 4.99, 13.93], [-6.15, 2.04, 14.03], [-6.15, -0.01, 14.04], [-6.15, -2.05, 14.05], [-6.15, 2.05, 16.08], [-6.15, -2.05, 16.1], [-6.15, 2.05, 18.13], [-6.15, 0.01, 18.14], [-6.15, -2.04, 18.14], [-9.22, 2.17, 18.25], [-6.15, 5.0, 18.26], [-6.15, 2.16, 21.08], [-6.15, -2.17, 21.08], [-9.19, 1.97, 21.49], [-3.08, 0.04, 21.23], [-6.19, 5.16, 21.42], [-9.1, 1.67, 23.53], [-6.26, 5.48, 23.46], [-9.12, 1.47, 25.59], [-9.11, -0.57, 25.58], [-6.24, 5.67, 25.53], [-6.1, 2.46, 25.19], [-6.13, -2.46, 25.22], [-15.37, -4.86, 6.51], [-3.07, 4.88, 6.52], [-3.08, 2.06, 6.88], [-15.37, 0.01, 6.86], [-15.37, -2.05, 6.89], [-3.07, 2.07, 8.93], [-15.37, -2.05, 8.94], [-3.07, 2.05, 10.97], [-3.07, 0.01, 10.98], [-15.37, -2.04, 10.99], [-15.37, -4.99, 11.09], [-3.07, 5.0, 11.1], [-3.07, 2.16, 13.92], [-15.37, -2.17, 13.93], [-15.37, -5.12, 14.03], [-3.07, 7.15, 14.04], [-3.07, 5.1, 14.05], [-15.37, -5.11, 16.08], [-3.07, 5.11, 16.1], [-15.37, -5.1, 18.13], [-15.37, -7.15, 18.14], [-3.07, 5.12, 18.14], [-3.07, 2.17, 18.25], [-15.37, -2.16, 18.26], [-15.37, -5.0, 21.08], [-3.07, 4.99, 21.08], [-3.07, 2.07, 21.13], [-15.37, 0.01, 21.37], [-15.38, -2.03, 21.41], [-3.13, 2.26, 23.17], [-15.34, -1.92, 23.47], [-3.17, 2.6, 25.18], [-3.16, 0.56, 25.45], [-15.28, -2.01, 25.56], [-15.47, -4.9, 24.98], [-3.18, 5.41, 24.87], [-12.29, 2.29, 6.51], [-12.29, -2.27, 6.52], [-12.3, -5.09, 6.88], [-9.22, 0.01, 6.86], [-9.22, -2.05, 6.89], [-12.3, -5.08, 8.93], [-9.22, -2.05, 8.94], [-12.3, -5.1, 10.97], [-15.37, 0.01, 10.98], [-9.22, -2.04, 10.99], [-12.3, 2.17, 11.09], [-12.3, -2.16, 11.1], [-12.3, -5.0, 13.92], [-9.22, -2.17, 13.93], [-12.3, 2.04, 14.03], [-12.3, -0.01, 14.04], [-12.3, -2.05, 14.05], [-12.3, 2.05, 16.08], [-12.3, -2.05, 16.1], [-12.3, 2.05, 18.13], [-12.3, 0.01, 18.14], [-12.3, -2.04, 18.14], [-12.3, -4.99, 18.25], [-9.22, -2.16, 18.26], [-12.3, 2.16, 21.08], [-12.3, -2.17, 21.08], [-12.3, -5.11, 21.42], [-9.22, -0.08, 21.34], [-9.23, -2.12, 21.3], [-12.35, -5.19, 23.48], [-9.16, -2.3, 23.34], [-12.43, -5.06, 25.57], [-15.39, 0.05, 25.68], [-9.07, -2.64, 25.4], [-12.2, 1.67, 24.84], [-12.27, -2.22, 24.99], [-9.3, -3.57, 43.83], [-6.52, -2.22, 43.83], [-12.78, 1.28, 43.89], [-8.9, 3.07, 41.9], [-11.53, 1.87, 41.91], [-7.91, -2.89, 41.95], [-9.17, -3.5, 39.91], [-6.65, -2.29, 39.91], [-11.24, -2.29, 39.89], [-7.38, -0.51, 37.9], [-11.51, 1.89, 37.9], [-7.91, -2.89, 37.9], [-9.17, -3.49, 35.89], [-6.65, -2.29, 35.89], [-12.78, 1.28, 35.89], [-8.92, 3.07, 33.87], [-9.98, -1.69, 33.87], [-7.91, -2.89, 33.87], [-9.17, -3.48, 31.86], [-6.65, -2.27, 31.85], [-12.78, 1.31, 31.89], [-8.94, 2.99, 29.91], [-11.57, 1.99, 29.8], [-7.9, -2.83, 29.86], [-9.33, -3.15, 27.25], [-6.27, -2.1, 28.44], [-12.81, 1.34, 27.9], [-4.18, -1.18, 43.83], [-1.39, 0.17, 43.83], [-7.65, 3.67, 43.89], [-3.78, 5.46, 41.9], [-6.41, 4.26, 41.91], [-2.78, -0.51, 41.95], [-4.05, -1.11, 39.91], [-1.52, 0.1, 39.91], [-6.12, 0.09, 39.89], [-2.25, 1.87, 37.9], [-6.39, 4.27, 37.9], [-2.78, -0.5, 37.9], [-4.05, -1.11, 35.89], [-1.52, 0.1, 35.89], [-7.65, 3.67, 35.89], [-3.79, 5.45, 33.87], [-4.85, 0.69, 33.87], [-2.78, -0.5, 33.87], [-4.04, -1.11, 31.88], [-1.5, 0.09, 31.88], [-7.65, 3.66, 31.9], [-3.77, 5.39, 29.89], [-6.39, 4.32, 29.9], [-2.74, -0.54, 29.87], [-3.86, -1.36, 27.28], [-1.43, 0.12, 28.02], [-7.64, 3.63, 28.01], [-14.43, -5.95, 43.83], [-11.64, -4.6, 43.83], [-17.9, -1.1, 43.89], [-14.03, 0.69, 41.9], [-16.66, -0.51, 41.91], [-13.03, -5.28, 41.95], [-14.3, -5.88, 39.91], [-11.77, -4.67, 39.91], [-16.36, -4.68, 39.89], [-12.5, -2.9, 37.9], [-16.64, -0.5, 37.9], [-13.03, -5.27, 37.9], [-14.3, -5.88, 35.89], [-11.77, -4.67, 35.89], [-17.9, -1.1, 35.89], [-14.04, 0.68, 33.87], [-15.1, -4.08, 33.87], [-13.03, -5.27, 33.87], [-14.3, -5.9, 31.86], [-11.78, -4.67, 31.86], [-17.9, -1.12, 31.9], [-14.06, 0.75, 29.86], [-16.62, -0.56, 29.88], [-13.05, -5.3, 29.87], [-14.34, -6.0, 28.05], [-11.78, -4.67, 27.35], [-17.91, -1.17, 27.94], [-10.84, 0.01, 43.83], [-8.06, 1.36, 43.83], [-11.24, -2.3, 43.89], [-7.37, -0.5, 41.9], [-9.99, -1.71, 41.91], [-9.45, 0.69, 41.95], [-10.71, 0.08, 39.91], [-8.18, 1.29, 39.91], [-12.78, 1.28, 39.89], [-8.92, 3.07, 37.9], [-9.98, -1.69, 37.9], [-9.45, 0.69, 37.9], [-10.71, 0.09, 35.89], [-8.18, 1.29, 35.89], [-11.24, -2.29, 35.89], [-7.38, -0.51, 33.87], [-11.51, 1.89, 33.87], [-9.45, 0.69, 33.87], [-10.74, 0.09, 31.84], [-8.2, 1.28, 31.86], [-11.25, -2.29, 31.9], [-7.45, -0.39, 29.79], [-10.0, -1.72, 29.87], [-9.5, 0.71, 29.83], [-10.86, 0.05, 28.0], [-8.4, 1.44, 27.35], [-11.35, -2.25, 28.0], [-5.72, 2.39, 43.83], [-2.93, 3.75, 43.83], [-6.12, 0.09, 43.89], [-2.24, 1.88, 41.9], [-4.87, 0.68, 41.91], [-4.32, 3.07, 41.95], [-5.58, 2.47, 39.91], [-3.06, 3.68, 39.91], [-7.65, 3.67, 39.89], [-3.79, 5.45, 37.9], [-4.85, 0.69, 37.9], [-4.32, 3.07, 37.9], [-5.58, 2.47, 35.89], [-3.06, 3.68, 35.89], [-6.12, 0.09, 35.89], [-2.25, 1.87, 33.87], [-6.39, 4.27, 33.87], [-4.32, 3.07, 33.87], [-5.58, 2.45, 31.86], [-3.05, 3.66, 31.88], [-6.11, 0.09, 31.85], [-2.23, 1.84, 29.93], [-4.78, 0.53, 29.8], [-4.31, 3.02, 29.87], [-5.94, 2.23, 28.44], [-2.96, 3.55, 27.85], [-6.09, 0.06, 27.75], [-15.96, -2.38, 43.83], [-13.18, -1.02, 43.83], [-16.36, -4.68, 43.89], [-12.49, -2.89, 41.9], [-15.12, -4.09, 41.91], [-14.57, -1.7, 41.95], [-15.83, -2.3, 39.91], [-13.31, -1.09, 39.91], [-17.9, -1.1, 39.89], [-14.04, 0.68, 37.9], [-15.1, -4.08, 37.9], [-14.57, -1.7, 37.9], [-15.83, -2.3, 35.89], [-13.31, -1.09, 35.89], [-16.36, -4.68, 35.89], [-12.5, -2.9, 33.87], [-16.64, -0.5, 33.87], [-14.57, -1.7, 33.87], [-15.82, -2.3, 31.87], [-13.3, -1.07, 31.85], [-16.36, -4.69, 31.92], [-12.53, -2.94, 29.88], [-15.09, -4.04, 29.88], [-14.58, -1.68, 29.87], [-15.86, -2.35, 27.35], [-13.29, -0.96, 28.06], [-16.31, -4.74, 28.02]], "relaxed_positions_A": [[-6.15, 2.29, 6.51], [-6.14, -2.27, 6.52], [-9.23, 2.06, 6.88], [-3.07, 0.01, 6.86], [-6.14, 5.11, 6.89], [-9.22, 2.07, 8.93], [-6.15, 5.1, 8.94], [-9.22, 2.05, 10.97], [-9.22, 0.01, 10.98], [-6.15, 5.12, 10.99], [-6.15, 2.17, 11.09], [-6.15, -2.16, 11.1], [-9.22, 2.16, 13.92], [-6.15, 4.99, 13.93], [-6.15, 2.04, 14.03], [-6.15, -0.01, 14.04], [-6.15, -2.05, 14.05], [-6.15, 2.05, 16.08], [-6.15, -2.05, 16.1], [-6.15, 2.05, 18.13], [-6.15, 0.01, 18.14], [-6.15, -2.04, 18.14], [-9.22, 2.17, 18.25], [-6.15, 5.0, 18.26], [-6.15, 2.16, 21.08], [-6.15, -2.17, 21.08], [-9.19, 1.96, 21.41], [-3.08, 0.01, 21.15], [-6.18, 5.13, 21.35], [-9.09, 1.67, 23.46], [-6.24, 5.44, 23.39], [-9.11, 1.49, 25.53], [-9.1, -0.56, 25.49], [-6.23, 5.62, 25.46], [-6.08, 2.44, 25.19], [-6.13, -2.45, 25.2], [-15.37, -4.86, 6.51], [-3.07, 4.88, 6.52], [-3.08, 2.06, 6.88], [-15.37, 0.01, 6.86], [-15.37, -2.05, 6.89], [-3.07, 2.07, 8.93], [-15.37, -2.05, 8.94], [-3.07, 2.05, 10.97], [-3.07, 0.01, 10.98], [-15.37, -2.04, 10.99], [-15.37, -4.99, 11.09], [-3.07, 5.0, 11.1], [-3.07, 2.16, 13.92], [-15.37, -2.17, 13.93], [-15.37, -5.12, 14.03], [-3.07, 7.15, 14.04], [-3.07, 5.1, 14.05], [-15.37, -5.11, 16.08], [-3.07, 5.11, 16.1], [-15.37, -5.1, 18.13], [-15.37, -7.15, 18.14], [-3.07, 5.12, 18.14], [-3.07, 2.17, 18.25], [-15.37, -2.16, 18.26], [-15.37, -5.0, 21.08], [-3.07, 4.99, 21.08], [-3.06, 2.05, 21.01], [-15.37, 0.01, 21.3], [-15.38, -2.03, 21.34], [-3.11, 2.22, 23.05], [-15.35, -1.92, 23.41], [-3.16, 2.54, 25.04], [-3.14, 0.51, 25.32], [-15.29, -2.01, 25.49], [-15.45, -4.93, 24.98], [-3.16, 5.34, 24.88], [-12.29, 2.29, 6.51], [-12.29, -2.27, 6.52], [-12.3, -5.09, 6.88], [-9.22, 0.01, 6.86], [-9.22, -2.05, 6.89], [-12.3, -5.08, 8.93], [-9.22, -2.05, 8.94], [-12.3, -5.1, 10.97], [-15.37, 0.01, 10.98], [-9.22, -2.04, 10.99], [-12.3, 2.17, 11.09], [-12.3, -2.16, 11.1], [-12.3, -5.0, 13.92], [-9.22, -2.17, 13.93], [-12.3, 2.04, 14.03], [-12.3, -0.01, 14.04], [-12.3, -2.05, 14.05], [-12.3, 2.05, 16.08], [-12.3, -2.05, 16.1], [-12.3, 2.05, 18.13], [-12.3, 0.01, 18.14], [-12.3, -2.04, 18.14], [-12.3, -4.99, 18.25], [-9.22, -2.16, 18.26], [-12.3, 2.16, 21.08], [-12.3, -2.17, 21.08], [-12.29, -5.11, 21.33], [-9.22, -0.08, 21.28], [-9.24, -2.12, 21.23], [-12.32, -5.18, 23.4], [-9.16, -2.3, 23.28], [-12.39, -5.05, 25.49], [-15.38, 0.05, 25.58], [-9.07, -2.63, 25.33], [-12.18, 1.69, 24.82], [-12.28, -2.2, 24.97], [-9.31, -3.57, 43.89], [-6.52, -2.21, 43.89], [-12.78, 1.29, 43.95], [-8.91, 3.08, 41.96], [-11.54, 1.88, 41.96], [-7.91, -2.89, 42.0], [-9.18, -3.49, 39.96], [-6.65, -2.28, 39.96], [-11.24, -2.29, 39.94], [-7.38, -0.51, 37.96], [-11.52, 1.89, 37.96], [-7.91, -2.89, 37.96], [-9.18, -3.49, 35.94], [-6.65, -2.28, 35.94], [-12.78, 1.29, 35.94], [-8.92, 3.07, 33.93], [-9.98, -1.69, 33.93], [-7.91, -2.89, 33.93], [-9.17, -3.47, 31.91], [-6.66, -2.26, 31.88], [-12.78, 1.32, 31.91], [-8.94, 2.99, 29.92], [-11.58, 2.01, 29.81], [-7.91, -2.82, 29.85], [-9.32, -3.14, 27.24], [-6.26, -2.09, 28.46], [-12.81, 1.35, 27.88], [-4.18, -1.18, 43.89], [-1.4, 0.17, 43.89], [-7.66, 3.67, 43.95], [-3.78, 5.46, 41.96], [-6.41, 4.26, 41.96], [-2.79, -0.5, 42.0], [-4.05, -1.11, 39.96], [-1.53, 0.1, 39.96], [-6.12, 0.09, 39.94], [-2.26, 1.88, 37.96], [-6.4, 4.28, 37.96], [-2.79, -0.5, 37.96], [-4.05, -1.1, 35.94], [-1.53, 0.1, 35.94], [-7.66, 3.67, 35.94], [-3.8, 5.46, 33.93], [-4.86, 0.7, 33.93], [-2.79, -0.5, 33.93], [-4.04, -1.1, 31.92], [-1.51, 0.09, 31.92], [-7.66, 3.67, 31.92], [-3.78, 5.42, 29.93], [-6.4, 4.34, 29.93], [-2.74, -0.53, 29.88], [-3.83, -1.38, 27.26], [-1.44, 0.15, 28.04], [-7.64, 3.64, 27.99], [-14.43, -5.95, 43.89], [-11.65, -4.6, 43.89], [-17.91, -1.1, 43.95], [-14.03, 0.69, 41.96], [-16.66, -0.51, 41.96], [-13.04, -5.27, 42.0], [-14.3, -5.88, 39.96], [-11.77, -4.67, 39.96], [-16.37, -4.68, 39.94], [-12.51, -2.89, 37.96], [-16.64, -0.49, 37.96], [-13.04, -5.27, 37.96], [-14.3, -5.87, 35.94], [-11.78, -4.67, 35.94], [-17.91, -1.1, 35.94], [-14.05, 0.69, 33.93], [-15.11, -4.07, 33.93], [-13.04, -5.27, 33.93], [-14.3, -5.88, 31.89], [-11.78, -4.66, 31.91], [-17.9, -1.12, 31.93], [-14.07, 0.78, 29.88], [-16.62, -0.56, 29.9], [-13.06, -5.29, 29.88], [-14.39, -5.99, 28.13], [-11.78, -4.67, 27.33], [-17.93, -1.13, 27.94], [-10.85, 0.01, 43.89], [-8.06, 1.37, 43.89], [-11.25, -2.29, 43.95], [-7.37, -0.5, 41.96], [-10.0, -1.7, 41.96], [-9.45, 0.69, 42.0], [-10.71, 0.09, 39.96], [-8.19, 1.3, 39.96], [-12.78, 1.29, 39.94], [-8.92, 3.07, 37.96], [-9.98, -1.69, 37.96], [-9.45, 0.69, 37.96], [-10.71, 0.09, 35.94], [-8.19, 1.29, 35.94], [-11.25, -2.29, 35.94], [-7.38, -0.51, 33.93], [-11.52, 1.89, 33.93], [-9.45, 0.69, 33.93], [-10.74, 0.1, 31.87], [-8.21, 1.28, 31.9], [-11.25, -2.29, 31.92], [-7.47, -0.38, 29.8], [-10.01, -1.73, 29.88], [-9.51, 0.71, 29.82], [-10.87, 0.04, 28.03], [-8.42, 1.47, 27.33], [-11.36, -2.25, 27.97], [-5.72, 2.4, 43.89], [-2.94, 3.75, 43.89], [-6.12, 0.09, 43.95], [-2.25, 1.89, 41.96], [-4.88, 0.68, 41.96], [-4.33, 3.08, 42.0], [-5.59, 2.47, 39.96], [-3.06, 3.68, 39.96], [-7.66, 3.67, 39.94], [-3.8, 5.46, 37.96], [-4.86, 0.7, 37.96], [-4.33, 3.08, 37.96], [-5.59, 2.47, 35.94], [-3.06, 3.68, 35.94], [-6.12, 0.1, 35.94], [-2.26, 1.88, 33.93], [-6.4, 4.28, 33.93], [-4.33, 3.08, 33.93], [-5.59, 2.45, 31.9], [-3.05, 3.67, 31.94], [-6.12, 0.1, 31.86], [-2.23, 1.85, 29.97], [-4.79, 0.52, 29.82], [-4.32, 3.03, 29.9], [-5.94, 2.24, 28.45], [-2.95, 3.62, 28.0], [-6.1, 0.07, 27.73], [-15.97, -2.37, 43.89], [-13.19, -1.02, 43.89], [-16.37, -4.68, 43.95], [-12.5, -2.89, 41.96], [-15.12, -4.09, 41.96], [-14.58, -1.7, 42.0], [-15.84, -2.3, 39.96], [-13.31, -1.09, 39.96], [-17.91, -1.1, 39.94], [-14.05, 0.69, 37.96], [-15.11, -4.07, 37.96], [-14.58, -1.69, 37.96], [-15.84, -2.3, 35.94], [-13.31, -1.09, 35.94], [-16.37, -4.67, 35.94], [-12.51, -2.89, 33.93], [-16.64, -0.49, 33.93], [-14.58, -1.69, 33.93], [-15.82, -2.29, 31.91], [-13.31, -1.07, 31.88], [-16.36, -4.68, 31.94], [-12.52, -2.95, 29.89], [-15.11, -4.01, 29.9], [-14.58, -1.67, 29.88], [-15.86, -2.33, 27.33], [-13.29, -0.95, 28.1], [-16.34, -4.71, 28.01]], "largest_force_eV_per_A": 0.048}, "run_times": ["structure search with the learned potential PET-MAD and D3 (270 atoms): 482 s on 16 vCPUs (AMD EPYC).", "r²SCAN+rVV10 potentials and edges of a bulk crystal in our DFT code, 2 runs (3 to 12 atoms): 6 to 8 s each on 16 vCPUs (AMD EPYC).", "HSE06 band edges of a bulk crystal in our DFT code, 2 runs (3 to 12 atoms): 5 to 19 s each on 16 vCPUs (AMD EPYC).", "r²SCAN+rVV10 relaxation of a slab in our DFT code, 3 runs (108 to 270 atoms): 98 to 1,124 s each on 16 vCPUs (AMD EPYC, Intel Xeon).", "r²SCAN+rVV10 single point of a slab in our DFT code, 3 runs (108 to 270 atoms): 88 to 358 s each on 16 vCPUs (AMD EPYC, Intel Xeon)."]}